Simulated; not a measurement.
{"material": "amorphous Al₇₁Si₂₉ oxide", "family": "silicate, aluminate and oxynitride glasses", "design": {"Al": 71, "Mg": 0, "Sr": 0, "La": 0, "Y": 0, "Sc": 0, "Ta": 0, "Ti": 0, "nitrogen": 0}, "nominal_atomic_percent": {"Al": 26.84, "Si": 10.96, "O": 62.19}, "method": "One small cell of this glass, which a learned potential quenched from the melt. r²SCAN in the DFT code relaxed the atoms without spin, in a cell whose volume the potential had set, and HSE06 was run on the result. A gap lies between a cell's highest filled and lowest empty levels at Γ, so tail and defect states count. The formation energy is from the elements' crystals and O₂ and N₂ molecules, with no correction. The quench is many orders of magnitude faster than any real melt's, and the glass has no hydrogen or pores, so a deposited film may be denser or lighter. This composition may crystallise or unmix when it is really melted.", "check_against_measurements": "None of these values has been checked against measurements.", "atoms_in_the_cell": {"Al": 22, "O": 51, "Si": 9}, "shows_crystalline_order": false, "formation_energy_ev_per_atom": -3.025, "r2scan_gap_ev": 3.901, "hse06_gap_ev": 4.997, "relaxation": {"converged": true, "steps": 6, "energy_change_ev": -0.093, "largest_force_left_ev_per_angstrom": 0.035}, "structure_from_the_learned_potential": {"cubic_cell_side_angstrom": 10.066, "positions_angstrom": {"Al": [[8.117, 5.444, 3.682], [3.757, 3.109, 4.691], [1.296, 1.416, 3.993], [5.935, 1.871, 2.639], [4.784, 2.709, 9.911], [9.923, 1.791, 1.235], [8.53, 2.576, 3.863], [8.934, 7.178, 8.491], [0.915, 9.401, 8.456], [8.235, 1.189, 8.645], [6.125, 1.562, 5.814], [7.336, 6.582, 0.921], [1.277, 5.951, 8.09], [3.529, 9.819, 10.034], [2.934, 6.193, 5.947], [7.692, 3.752, 0.873], [8.962, 0.7, 6.111], [4.156, 7.014, 8.813], [1.045, 9.165, 1.691], [0.56, 3.969, 5.507], [8.093, 9.354, 0.946], [4.896, 8.611, 5.324]], "O": [[2.081, 7.839, 2.139], [1.901, 4.823, 9.212], [5.463, 6.987, 5.265], [4.243, 6.44, 2.921], [4.395, 2.384, 3.244], [2.129, 0.111, 4.67], [2.12, 9.594, 7.231], [6.471, 7.835, 1.799], [6.409, 4.999, 3.854], [6.135, 2.804, 1.076], [7.403, 4.558, 7.36], [9.638, 0.345, 7.754], [6.848, 0.083, 8.893], [9.816, 3.332, 6.946], [0.572, 7.656, 8.558], [8.07, 7.774, 9.893], [7.595, 1.583, 6.848], [3.154, 7.951, 5.437], [8.131, 5.311, 1.894], [4.692, 2.447, 5.977], [0.69, 3.184, 0.742], [1.762, 9.699, 10.047], [9.521, 5.462, 8.485], [1.891, 2.988, 4.679], [8.659, 6.895, 4.352], [6.96, 5.166, 9.919], [6.928, 1.933, 4.199], [8.388, 7.482, 6.919], [0.957, 0.879, 2.326], [4.294, 9.523, 1.455], [9.188, 4.153, 4.369], [6.715, 0.263, 1.901], [8.334, 9.425, 5.245], [3.885, 4.98, 4.989], [9.722, 1.592, 4.741], [3.781, 6.806, 0.391], [5.254, 3.696, 8.6], [8.968, 0.704, 0.183], [2.939, 6.609, 7.648], [4.463, 1.068, 9.122], [3.272, 3.03, 0.533], [5.591, 6.37, 8.151], [1.346, 5.407, 6.218], [4.436, 8.785, 8.807], [8.382, 3.019, 9.221], [2.198, 5.172, 1.75], [5.318, 9.359, 3.849], [8.566, 2.618, 2.101], [5.395, 9.904, 6.582], [9.453, 8.805, 1.844], [0.549, 8.185, 5.574]], "Si": [[6.217, 4.94, 8.423], [5.104, 5.858, 4.183], [5.601, 9.137, 2.291], [8.825, 4.057, 7.969], [8.954, 7.959, 5.492], [1.92, 9.032, 5.747], [5.392, 10.012, 8.251], [2.028, 4.046, 0.532], [3.036, 6.58, 1.797]]}}, "structure_relaxed_by_dft": {"cubic_cell_side_angstrom": 10.066, "positions_angstrom": {"Al": [[8.131, 5.458, 3.683], [3.758, 3.119, 4.682], [1.303, 1.411, 3.994], [5.934, 1.914, 2.638], [4.756, 2.718, 9.911], [9.904, 1.785, 1.246], [8.533, 2.569, 3.881], [8.943, 7.149, 8.448], [0.922, 9.373, 8.448], [8.235, 1.165, 8.666], [6.126, 1.607, 5.823], [7.372, 6.587, 0.903], [1.288, 5.928, 8.117], [3.519, 9.808, 10.023], [2.928, 6.189, 5.956], [7.679, 3.763, 0.883], [8.945, 0.679, 6.123], [4.162, 6.997, 8.806], [1.039, 9.127, 1.72], [0.557, 3.964, 5.51], [8.079, 9.305, 0.992], [4.888, 8.619, 5.318]], "O": [[2.094, 7.818, 2.171], [1.934, 4.809, 9.237], [5.495, 7.012, 5.266], [4.307, 6.472, 2.901], [4.392, 2.402, 3.24], [2.191, 0.138, 4.676], [2.119, 9.595, 7.229], [6.563, 7.935, 1.742], [6.425, 5.01, 3.871], [6.119, 2.828, 1.067], [7.394, 4.541, 7.369], [9.619, 0.312, 7.767], [6.828, 0.08, 8.887], [9.818, 3.327, 6.948], [0.576, 7.632, 8.533], [8.095, 7.754, 9.854], [7.59, 1.584, 6.86], [3.145, 7.948, 5.428], [8.132, 5.311, 1.894], [4.687, 2.475, 5.975], [0.671, 3.197, 0.794], [1.753, 9.661, 10.053], [9.527, 5.429, 8.494], [1.889, 2.994, 4.667], [8.669, 6.944, 4.275], [6.957, 5.17, 9.912], [6.916, 1.975, 4.212], [8.414, 7.423, 6.868], [0.936, 0.859, 2.337], [4.298, 9.528, 1.439], [9.179, 4.153, 4.375], [6.701, 0.314, 1.936], [8.266, 9.428, 5.253], [3.889, 5.004, 4.967], [9.725, 1.573, 4.752], [3.788, 6.802, 0.383], [5.214, 3.726, 8.613], [8.944, 0.675, 0.212], [2.937, 6.588, 7.654], [4.454, 1.061, 9.12], [3.245, 2.973, 0.557], [5.598, 6.366, 8.121], [1.337, 5.409, 6.214], [4.429, 8.775, 8.788], [8.387, 2.999, 9.23], [2.264, 5.15, 1.771], [5.291, 9.36, 3.837], [8.54, 2.61, 2.115], [5.379, 9.927, 6.576], [9.45, 8.752, 1.862], [0.514, 8.287, 5.548]], "Si": [[6.21, 4.938, 8.42], [5.123, 5.88, 4.187], [5.614, 9.172, 2.283], [8.82, 4.038, 7.974], [8.936, 7.976, 5.453], [1.926, 9.046, 5.732], [5.374, 10.009, 8.241], [2.032, 4.032, 0.562], [3.063, 6.578, 1.804]]}}, "run_times": ["a learned potential's quench at 7 K/ps in LAMMPS, 4 melts to a run, 4 runs (402 atoms): 4,842 to 4,930 s each on 4 vCPUs (AMD EPYC).", "a learned potential's quench of 6 small cells in LAMMPS (82 atoms): 234 s on 4 vCPUs (Intel Xeon).", "r²SCAN relaxation, 6 runs (82 atoms): 10 to 29 s each on 16 vCPUs (AMD EPYC, Intel Xeon).", "r²SCAN single point, 6 runs (82 atoms): 5 to 12 s each on 16 vCPUs (AMD EPYC, Intel Xeon).", "HSE06 single point, 6 runs (82 atoms): 11 to 30 s each on 16 vCPUs (AMD EPYC, Intel Xeon)."]}